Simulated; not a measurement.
{"property": "nucleation of a metal on a surface: a small cluster, flat against heaped", "metal": "Au", "atoms": 3, "substrate": "bare GaN(10-10)", "series": ["Au clusters on bare GaN(10-10), by the number of atoms", "Clusters of 3 atoms on bare GaN(10-10), by the metal", "Clusters of 3 Au atoms, by the substrate"], "slab": "The slab was cut from the bulk crystal, with 4 bilayers and a bare, relaxed back. The lowest 2 are held. Its cell has 96 atoms.", "method": "Plane-wave PAW DFT, with a dipole correction, a 2×2 k-mesh and 0.03 eV of Gaussian smearing, from which the energies are extrapolated to none. r²SCAN+rVV10 (cutoff 510 eV) chose the structures. PBEsol (510 eV) and rev-vdW-DF2 (510 eV) relaxed those again wherever they give a value, with no wider search. All are on r²SCAN+rVV10's lattice. In the DFT code each final energy had a search for lower electronic states with collinear spins, which doesn't try every magnetic order. There is no spin–orbit, zero-point or thermal term, and no vibrations were calculated. The free atom is in each method's lowest state, which needn't be the real atom's.", "search": "The learned potentials PET-MAD-S v1.6.0 and PET-OMat-S v1.0.0 (with D3) and a third one relaxed 370 random, grown and altered starts, and any that split or came within 4.3 Å of its periodic image was dropped. r²SCAN+rVV10 at 450 eV on a 1×1 k-mesh shifted off Γ began to relax 16 of their low structures, and went on with 5, of which 3 had the full settings. A potential also chose some of the relaxations' steps, but every structure here ends on DFT's own forces (at most 0.06 eV/Å, or 0.08 in the other relaxed methods).", "definitions": "A cluster is heaped if an atom sits on top of others, or stands over 1.2 Å above one and clearly further from the slab, so an upright one counts. Any other is called flat, and can be tilted, puckered or even three-dimensional. Either may be a saddle. One under which a bond of the slab has parted counts apart, as reacted. Reactions, alloying and defects weren't searched for. But for their difference, the energies are of the lower of flat and heaped, and a positive binding is a gain.", "known_errors": "This method missed our own marks against measurements. In r²SCAN+rVV10, dimers' binding on metals had a median error of 47% (0.09 eV; always guessing the measured median gives 34%), too strong in 6 of 14, with the right sign in 10 of 11 changes over 0.1 eV. Lone atoms' binding, nearly all on metals, had a median error of 26% (0.53 eV; always guessing the measured median gives 15%), too strong in 21 of 26, with the right sign in 48 of 62 changes over 0.1 eV. Whether the flat cluster of six is the lower gave the observed wetting in 50 of 59 pairs, and wrongly said 'wets' in 9 and 'does not wet' in 0, while guessing that metals alone are wetted gets 50. No nitride, silica or passivated face was among these. A search of twice the effort from another seed, on 25 random pairs of this sort, ended over 0.1 eV lower for 8 of 129 structures and as much higher for 1 (by at most 1.2 eV, or 11% of that one's binding against free atoms). It found 6 forms that the first hadn't, and missed 3. With a denser mesh (and a metal one layer thicker) or a wider sheet, the binding per atom of 12 clusters of four against free atoms moved by at most 0.09 eV (2%). Heaped less flat moved by at most 0.11 eV (10% of its mean size), but for one case whose new search missed the lowest heap, by 2.0 eV.", "note": "Its flat form's atoms differ in height by 1.0 Å, so that form isn't a level layer.", "energies_eV": {"heaped less flat, for the whole cluster (positive if flat is lower)": {"r²SCAN+rVV10": 0.59, "PBEsol": 0.41, "rev-vdW-DF2": 0.51}, "binding per atom, against lone adatoms": {"r²SCAN+rVV10": 0.63, "PBEsol": 0.69, "rev-vdW-DF2": 0.62}, "binding of the last atom, against a lone adatom": {"r²SCAN+rVV10": 0.68, "PBEsol": 0.64, "rev-vdW-DF2": 0.6}, "energy per atom over the bulk metal": {"r²SCAN+rVV10": 0.89, "PBEsol": 0.93, "rev-vdW-DF2": 0.76}, "binding per atom, against free atoms": {"r²SCAN+rVV10": 2.92, "PBEsol": 2.8, "rev-vdW-DF2": 2.61}}, "agreement_on_the_sign": {"heaped less flat, for the whole cluster (positive if flat is lower)": "all 3 methods agree", "binding per atom, against lone adatoms": "all 3 methods agree"}, "structures_in_r²SCAN+rVV10": {"surface_cell_ang": [[10.85, 0.0], [-4.94, 9.09]], "flat": {"shape": "planar", "raised_atoms": 0, "distances_between_neighbours_ang": [2.58, 2.87], "each_atom's_nearest_in_the_slab_ang": ["N 2.10", "Ga 2.58", "N 2.19"], "heights_over_the_clean_slab's_highest_atom_but_H_ang": [1.65, 2.6, 1.69], "largest_move_of_a_slab_atom_but_H_ang": 0.38, "bader_charge_e": -0.32, "atoms'_Hirshfeld_moments_muB": [0.0, 0.0, 0.5], "moment_of_the_cell_muB": 1.0, "highest_filled_and_lowest_empty_level_on_the_mesh_from_the_vacuum_eV": [-5.28, -4.25], "binding_within_the_cluster_lifted_off_and_frozen_eV": 3.57, "binding_of_that_frozen_cluster_to_the_slab_eV": 5.2, "distance_to_its_periodic_image_ang": 5.2, "atoms_from_its_middle_ang": ["Au 1.19 -2.21 -0.33", "Au 0.08 -0.08 0.62", "Au -1.27 2.28 -0.29"], "nearest_slab_atoms_ang": ["N 1.82 -3.40 -1.94", "N -0.69 1.23 -2.12", "Ga -2.20 4.01 -1.91", "Ga 0.22 -0.44 -1.93", "Ga 2.90 -2.03 -2.81", "Ga 0.09 -3.56 -2.81", "Ga -2.43 1.00 -2.87", "Ga 0.45 2.56 -2.87", "N 1.93 -0.32 -2.87", "N -0.81 -1.81 -2.87", "N -3.31 2.73 -2.89", "N -0.52 4.24 -2.89"]}, "heaped": {"shape": "planar", "raised_atoms": 1, "distances_between_neighbours_ang": [2.55, 2.56], "each_atom's_nearest_in_the_slab_ang": ["Ga 3.42", "N 2.19, Ga 2.52", "N 2.18, Ga 2.48"], "heights_over_the_clean_slab's_highest_atom_but_H_ang": [3.33, 1.71, 1.93], "largest_move_of_a_slab_atom_but_H_ang": 0.32, "bader_charge_e": -0.24, "atoms'_Hirshfeld_moments_muB": [-0.3, -0.2, -0.2], "moment_of_the_cell_muB": -1.0, "highest_filled_and_lowest_empty_level_on_the_mesh_from_the_vacuum_eV": [-4.7, -4.21], "binding_within_the_cluster_lifted_off_and_frozen_eV": 3.89, "binding_of_that_frozen_cluster_to_the_slab_eV": 4.3, "distance_to_its_periodic_image_ang": 7.3, "atoms_from_its_middle_ang": ["Au 0.16 0.25 1.01", "Au 1.77 -0.90 -0.61", "Au -1.94 0.65 -0.39"], "nearest_slab_atoms_ang": ["N -2.73 0.99 -2.39", "N 2.55 -2.05 -2.32", "Ga -1.80 -0.67 -2.49", "Ga 0.96 0.83 -2.26", "Ga 0.82 -2.26 -3.17", "Ga 3.66 -0.71 -3.15", "N -0.07 -0.54 -3.24", "Ga -1.57 2.29 -3.16", "N 2.70 0.96 -3.21", "N 0.09 2.46 -2.32"]}}, "lone_adatom": {"binding_against_the_free_atom_eV": {"r²SCAN+rVV10": 2.3, "PBEsol": 2.11, "rev-vdW-DF2": 2.0}, "in_r²SCAN+rVV10": {"each_atom's_nearest_in_the_slab_ang": ["N 2.20, Ga 2.51"], "heights_over_the_clean_slab's_highest_atom_but_H_ang": [1.69], "largest_move_of_a_slab_atom_but_H_ang": 0.28, "bader_charge_e": -0.12, "atoms'_Hirshfeld_moments_muB": [0.5], "moment_of_the_cell_muB": 1.0, "highest_filled_and_lowest_empty_level_on_the_mesh_from_the_vacuum_eV": [-5.32, -4.31]}}, "free_atom's_unpaired_electrons": {"r²SCAN+rVV10": 1.0, "PBEsol": 1.0, "rev-vdW-DF2": 1.0, "HSE06+D3(BJ)": 1.0}, "bulk_metal_cohesive_energy_eV": {"r²SCAN+rVV10": 3.82, "PBEsol": 3.73, "rev-vdW-DF2": 3.37}, "clean_slab_in_r²SCAN+rVV10": {"band_edges_from_the_vacuum_on_a_2x2_mesh_through_Gamma_eV": [-5.87, -3.91]}, "other_runs": "Those of the lone adatom, the clean slab and the other references are in this pair's record of two atoms, and each smaller cluster's in its own.", "run_times": ["relaxations with a learned potential, and not DFT, 4 runs (99 atoms): 1 to 14 s each on one shared H100.", "search for a cluster's structures on the learned potential PET-MAD-S v1.6.0 (99 atoms): 436 s on 8 vCPUs (AMD EPYC).", "search for a cluster's structures on the learned potential PET-OMat-S v1.0.0 (99 atoms): 379 s on 8 vCPUs (AMD EPYC).", "r²SCAN+rVV10 points of a first look at a cluster, in the DFT code, 7 runs (99 atoms): 95 to 275 s each on 8 vCPUs (AMD EPYC, AMD EPYC 9755, Intel Xeon).", "r²SCAN+rVV10 points of a first look at a cluster (first steps chosen on PET-MAD-S v1.6.0, corrected to them), in the DFT code, 5 runs (99 atoms): 113 to 852 s each on 8 vCPUs (AMD EPYC, AMD EPYC 9755, Intel Xeon).", "r²SCAN+rVV10 points of a first look at a cluster (first steps chosen on PET-OMat-S v1.0.0, corrected to them), in the DFT code, 4 runs (99 atoms): 90 to 228 s each on 8 vCPUs (AMD EPYC, Intel Xeon).", "r²SCAN+rVV10 points that relax a cluster (first steps chosen on PET-OMat-S v1.0.0, corrected to them), in the DFT code, 2 runs (99 atoms): 92 to 209 s each on 8 vCPUs (AMD EPYC, AMD EPYC 9755).", "r²SCAN+rVV10 points that relax a cluster, in the DFT code (99 atoms): 189 s on 8 vCPUs (Intel Xeon).", "r²SCAN+rVV10 points that relax a cluster, with the search for lower states (first steps chosen on PET-OMat-S v1.0.0, corrected to them), in the DFT code, 2 runs (99 atoms): 388 to 534 s each on 16 vCPUs (AMD EPYC, Intel Xeon).", "r²SCAN+rVV10 points that relax a cluster, with the search for lower states, in the DFT code (99 atoms): 1,205 s on 16 vCPUs (Intel Xeon).", "PBEsol points that relax a cluster, with the search for lower states (first steps chosen on PET-OMat-S v1.0.0, corrected to them), in the DFT code, 2 runs (99 atoms): 155 to 291 s each on 16 vCPUs (AMD EPYC).", "rev-vdW-DF2 points that relax a cluster, with the search for lower states (first steps chosen on PET-OMat-S v1.0.0, corrected to them), in the DFT code, 2 runs (99 atoms): 207 to 333 s each on 16 vCPUs (AMD EPYC, Intel Xeon).", "r²SCAN+rVV10 single points of a cluster lifted off its slab, with the search for lower states, in the DFT code, 2 runs (3 atoms): 66 to 147 s each on 8 vCPUs (Intel Xeon)."]}